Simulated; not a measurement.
{"subject": "Diffusion of Al in place of Si, with one Si vacancy, along the (113) twin boundary of TiSi2 (C54)", "series": ["Vacancies, alone or with a guest, diffusing along the (113) twin boundary of TiSi2 (C54), in which the moving element changes", "Diffusion of Al in place of Si, with one Si vacancy, along grain boundaries of TiSi2 (C54), in which the boundary changes"], "method": "Plane-wave PAW r²SCAN, at a cutoff of 360 eV, with no spin–orbit coupling, zero-point energy, tunnelling or entropy. The periodic cell has 144 sites and one defect, 8.3 Å from its images. Its size is fixed, as are the atoms at its second boundary, 14.3 Å away. The perfect crystal's cell has 96 sites, and meshes that are about as dense. A learned potential proposed the defect's forms and the hops between them, some of several atoms at once, within about 4.5 Å of the boundary. An optimiser of ours then relaxed on r²SCAN's forces the forms that might be lowest, and the forms and saddles of the lowest routes, aiming at 0.03 eV/Å, on 5 k-points and with a Gaussian smearing of 0.25 eV. Those runs had no spin. It passed by those of the host's hops that the potential, corrected by the case's DFT results, put about 0.3 eV or more under their route's top. For some lesser hop it found only a path that stays under the route's top, and no saddle. Hops in which atoms pass from site to site in a ring round the cell, or that take an antisite about half its width from the rest of the defect, were left out. Each relaxed hop was traced from end to end, in steps that move no atom by more than about 1 Å, so a short one may have no points but its ends and its top. No frequencies were calculated. Each energy is a single point on 28 k-points, with a search for lower electronic states, extrapolated from a smearing of 0.15 eV. There the program solves a few k-points and interpolates to the rest, and the search's trials take a coarser mesh. The other methods are such single points on r²SCAN's deciding structures, on 28 k-points, scaled to their own volume of TiSi2: PBEsol (330 eV, lengths × 0.996) and RPBE (330 eV, lengths × 1.0114). Lengths, charges and moments are r²SCAN's. A route is a chain of hops that carries Al on without end, at least partly along the named direction, and its migration barrier is its highest point over that defect's lowest form. A guest and its vacancy or extra atom travel together, within about half the cell's width, so routes on which they part are left out. Of the host's atoms only Si was sent from site to site, so forms and routes with antisites weren't sought, though any that turned up count. They could raise or lower the barrier. Each migration barrier counts from the lowest state in its own cell, so where the boundary binds the mover it can have a higher one than the crystal and still carry more.", "known_errors": "In random cases without a gap, a second search, twice as hard and on another potential, changed the easiest direction's value by 0.03 eV on average (2% of the mean value), and by over 0.1 eV in 4 of 32, and the other direction's by 0.02 eV on average (1% of the mean value), and by over 0.1 eV in 3 of 32. In tests, mostly of metals' grain boundaries, a new search in a cell of about twice the area changed the easiest direction's value by 0.15 eV on average (8% of the mean value), and by over 0.1 eV in 7 of 12, and the other direction's by 0.13 eV on average (6% of the mean value), and by over 0.1 eV in 3 of 11. One ordered boundary or interface at 0 K isn't a real one, which is more disordered and has many routes. ", "lab_check": "Too few measurements could be compared to pass or fail our migration barriers in conducting compounds. The mean error of r²SCAN was 1.56 eV for 3 loosely measured activation energies of guests in films of TiN (205% of their size, with all of ours too high). Such measurements disagree widely, and a film may have open gaps between its grains.", "clean_boundary": {"method": "r²SCAN", "crystal": "C54", "disorientation_deg": 68.98, "energy_J_m2": 1.369, "excess_volume_A": 0.21, "roomiest_hole_radius_A": 2.13, "roomiest_hole_radius_in_the_bulk_A": 1.74, "repeat_in_coincidence_cells": 1, "found_by": "A search of 7,218 trials on interatomic potentials, ranked by the learned PET-MAD, varied the grains' slide, the boundary's number of atoms and its repeat, at the crystal's composition. r²SCAN relaxed the lowest candidates, and this is the lowest of those that ended soundly, or the simplest that ties with it. Another form lies within 3% of its energy."}, "doubts": ["Some of these results are doubtful; see the notes after them."], "in_the_perfect_crystal": [{"defect": "Al in place of Si, with one Si vacancy", "searched": {"PET-MAD": {"starts": 48, "forms": 20, "paths": 64}, "r²SCAN": {"forms": 20, "paths": 9, "further_tops_looked_at": 4}}, "forms": [{"form": "A", "Al": {"neighbours_A": {"Si": [2.55, 2.55, 2.73, 2.74, 2.74, 3.14, 3.15, 3.16, 3.18], "Ti": [2.61, 2.61, 2.78, 2.78, 2.83]}, "next_atom_beyond_those_A": 4.19, "Voronoi_volume_A3": 14.3, "from_the_nearest_Si_site_A": 0.01, "Bader_charge_e": 0.98}, "emptiest_Si_site_before_it_was_emptied": {"neighbours_A": {"Si": [2.52, 2.52, 2.67, 2.79, 2.79, 3.19, 3.19, 3.19, 3.19], "Ti": [2.55, 2.55, 2.74, 2.74, 2.78]}, "next_atom_beyond_those_A": 4.18, "Voronoi_volume_A3": 13.9}, "nearest_atom_to_that_site_now_A": 2.52, "Al_to_that_A": 5.33, "over_the_lowest_form_eV": {"r²SCAN": 0.0}}, {"form": "B", "Al": {"neighbours_A": {"Si": [2.58, 2.67, 2.7, 2.76, 3.0, 3.06, 3.19, 3.21], "Ti": [2.62, 2.64, 2.78, 2.8, 2.81]}, "next_atom_beyond_those_A": 4.16, "Voronoi_volume_A3": 15.9, "from_the_nearest_Si_site_A": 0.06, "Bader_charge_e": 0.75}, "emptiest_Si_site_before_it_was_emptied": {"neighbours_A": {"Si": [2.52, 2.52, 2.67, 2.79, 2.79, 3.19, 3.19, 3.19, 3.19], "Ti": [2.55, 2.55, 2.74, 2.74, 2.78]}, "next_atom_beyond_those_A": 4.18, "Voronoi_volume_A3": 13.9}, "nearest_atom_to_that_site_now_A": 2.47, "Al_to_that_A": 2.47, "over_the_lowest_form_eV": {"r²SCAN": 0.01}}, {"form": "C", "Al": {"neighbours_A": {"Si": [2.55, 2.55, 2.72, 2.73, 2.75, 3.14, 3.15, 3.17, 3.17], "Ti": [2.6, 2.6, 2.78, 2.8, 2.82]}, "next_atom_beyond_those_A": 4.22, "Voronoi_volume_A3": 14.3, "from_the_nearest_Si_site_A": 0.04, "Bader_charge_e": 0.97}, "emptiest_Si_site_before_it_was_emptied": {"neighbours_A": {"Si": [2.52, 2.52, 2.67, 2.79, 2.79, 3.19, 3.19, 3.19, 3.19], "Ti": [2.55, 2.55, 2.74, 2.74, 2.78]}, "next_atom_beyond_those_A": 4.18, "Voronoi_volume_A3": 13.9}, "nearest_atom_to_that_site_now_A": 2.52, "Al_to_that_A": 4.72, "over_the_lowest_form_eV": {"r²SCAN": 0.04}}, {"form": "D", "Al": {"neighbours_A": {"Si": [2.55, 2.56, 2.72, 2.75, 2.76, 3.14, 3.16, 3.17, 3.17], "Ti": [2.6, 2.61, 2.79, 2.8, 2.81]}, "next_atom_beyond_those_A": 4.21, "Voronoi_volume_A3": 14.3, "from_the_nearest_Si_site_A": 0.04, "Bader_charge_e": 0.94}, "emptiest_Si_site_before_it_was_emptied": {"neighbours_A": {"Si": [2.52, 2.52, 2.67, 2.79, 2.79, 3.19, 3.19, 3.19, 3.19], "Ti": [2.55, 2.55, 2.74, 2.74, 2.78]}, "next_atom_beyond_those_A": 4.18, "Voronoi_volume_A3": 13.9}, "nearest_atom_to_that_site_now_A": 2.52, "Al_to_that_A": 5.41, "over_the_lowest_form_eV": {"r²SCAN": 0.05}}, {"form": "E", "Al": {"neighbours_A": {"Si": [2.55, 2.55, 2.73, 2.76, 2.76, 3.14, 3.14, 3.17, 3.17], "Ti": [2.61, 2.61, 2.79, 2.79, 2.79]}, "next_atom_beyond_those_A": 4.21, "Voronoi_volume_A3": 14.3, "from_the_nearest_Si_site_A": 0.03, "Bader_charge_e": 0.91}, "emptiest_Si_site_before_it_was_emptied": {"neighbours_A": {"Si": [2.52, 2.52, 2.67, 2.79, 2.79, 3.19, 3.19, 3.19, 3.19], "Ti": [2.55, 2.55, 2.74, 2.74, 2.78]}, "next_atom_beyond_those_A": 4.18, "Voronoi_volume_A3": 13.9}, "nearest_atom_to_that_site_now_A": 2.52, "Al_to_that_A": 4.78, "over_the_lowest_form_eV": {"r²SCAN": 0.09}}], "main_hops": [{"hop": 1, "between_forms": ["B", "B"], "atoms_that_move_A": [["Al", 2.42]], "Al_at_the_top": {"neighbours_A": {"Ti": [2.53, 2.54], "Si": [2.63, 2.63, 2.64, 2.64]}, "next_atom_beyond_those_A": 3.27, "Voronoi_volume_A3": 17.8, "Bader_charge_e": 0.81}, "top_over_its_two_ends_eV": {"r²SCAN": [0.54, 0.54]}, "top_over_the_lowest_form_eV": {"r²SCAN": 0.55}}, {"hop": 2, "between_forms": ["E", "one that isn't listed"], "atoms_that_move_A": [["Si", 2.69]], "Si_at_the_top": {"neighbours_A": {"Si": [2.3, 2.42], "Ti": [2.51, 2.52, 2.55, 2.69]}, "next_atom_beyond_those_A": 3.19, "Voronoi_volume_A3": 16.8, "Bader_charge_e": -0.77}, "top_over_the_lowest_form_eV": {"r²SCAN": 0.73}}, {"hop": 3, "between_forms": ["C", "D"], "atoms_that_move_A": [["Si", 2.56]], "Si_at_the_top": {"neighbours_A": {"Ti": [2.44, 2.45], "Si": [2.6, 2.62, 2.68, 2.71]}, "next_atom_beyond_those_A": 3.19, "Voronoi_volume_A3": 17.5, "Bader_charge_e": -0.51}, "top_over_its_two_ends_eV": {"r²SCAN": [0.73, 0.72]}, "top_over_the_lowest_form_eV": {"r²SCAN": 0.77}}], "lowest_route_in_any_direction": {"hops_in_a_repeat": 36, "repeat_A": 4.75, "highest_hop": 3, "migration_barrier_eV": {"r²SCAN": 0.77, "PBEsol": 0.8, "RPBE": 0.71}}}], "at_the_boundary": [{"defect": "Al in place of Si, with one Si vacancy", "searched": {"PET-MAD": {"starts": 292, "forms": 349, "paths": 836}, "r²SCAN": {"forms": 61, "paths": 24, "further_tops_looked_at": 91}}, "forms": [{"form": "A", "Al": {"height_A": 0.8, "neighbours_A": {"Si": [2.58, 2.77, 2.8, 2.82, 2.95, 2.98, 3.13, 3.25], "Ti": [2.71, 2.75, 2.9, 2.97, 3.27]}, "next_atom_beyond_those_A": 3.46, "Voronoi_volume_A3": 16.9, "from_the_nearest_Si_site_A": 0.3, "Bader_charge_e": 0.93}, "emptiest_Si_site_before_it_was_emptied": {"height_A": 0.62, "neighbours_A": {"Si": [2.27, 2.4, 2.59, 2.65, 2.69], "Ti": [2.52, 2.62, 2.8, 2.91]}, "next_atom_beyond_those_A": 2.96, "Voronoi_volume_A3": 13.6}, "nearest_atom_to_that_site_now_A": 1.74, "Al_to_that_A": 2.45, "over_the_lowest_form_eV": {"r²SCAN": 0.0}}, {"form": "B", "Al": {"height_A": 0.82, "neighbours_A": {"Si": [2.6, 2.63, 2.78, 2.85, 2.9, 3.02, 3.25], "Ti": [2.81, 2.83, 2.9, 2.96, 2.99]}, "next_atom_beyond_those_A": 3.29, "Voronoi_volume_A3": 16.7, "from_the_nearest_Si_site_A": 0.21, "Bader_charge_e": 1.02}, "emptiest_Si_site_before_it_was_emptied": {"height_A": 0.62, "neighbours_A": {"Si": [2.27, 2.4, 2.59, 2.65, 2.69], "Ti": [2.52, 2.62, 2.8, 2.91]}, "next_atom_beyond_those_A": 2.96, "Voronoi_volume_A3": 13.6}, "nearest_atom_to_that_site_now_A": 1.73, "Al_to_that_A": 2.5, "over_the_lowest_form_eV": {"r²SCAN": 0.04}}, {"form": "C", "Al": {"height_A": 0.81, "neighbours_A": {"Si": [2.54, 2.72, 2.8, 2.88, 2.98, 3.27], "Ti": [2.81, 2.84, 2.85, 2.94, 3.06]}, "next_atom_beyond_those_A": 3.3, "Voronoi_volume_A3": 17.3, "from_the_nearest_Si_site_A": 0.18, "Bader_charge_e": 0.98}, "emptiest_Si_site_before_it_was_emptied": {"height_A": 0.62, "neighbours_A": {"Si": [2.27, 2.4, 2.59, 2.65, 2.69], "Ti": [2.52, 2.62, 2.8, 2.91]}, "next_atom_beyond_those_A": 2.96, "Voronoi_volume_A3": 13.6}, "nearest_atom_to_that_site_now_A": 1.41, "Al_to_that_A": 2.61, "host_atoms_well_off_their_sites": 2, "over_the_lowest_form_eV": {"r²SCAN": 0.06}}, {"form": "D", "Al": {"height_A": 0.78, "neighbours_A": {"Si": [2.68, 2.71, 2.74, 2.81, 2.82, 2.84, 3.19], "Ti": [2.81, 2.82, 2.9, 2.99, 3.0]}, "next_atom_beyond_those_A": 3.43, "Voronoi_volume_A3": 16.7, "from_the_nearest_Si_site_A": 0.25, "Bader_charge_e": 0.89}, "emptiest_Si_site_before_it_was_emptied": {"height_A": 1.64, "neighbours_A": {"Si": [2.27, 2.42, 2.54, 2.7, 2.78, 2.91], "Ti": [2.45, 2.59, 2.73]}, "next_atom_beyond_those_A": 2.96, "Voronoi_volume_A3": 13.6}, "nearest_atom_to_that_site_now_A": 1.76, "Al_to_that_A": 3.74, "host_atoms_well_off_their_sites": 2, "over_the_lowest_form_eV": {"r²SCAN": 0.6}}, {"form": "E", "Al": {"height_A": 0.49, "neighbours_A": {"Ti": [2.51, 2.55, 2.73, 2.8], "Si": [2.52, 2.55, 2.6, 2.63, 3.0, 3.06, 3.17]}, "next_atom_beyond_those_A": 3.67, "Voronoi_volume_A3": 15.5, "from_the_nearest_Si_site_A": 0.17, "Bader_charge_e": 0.96}, "emptiest_Si_site_before_it_was_emptied": {"height_A": 0.62, "neighbours_A": {"Si": [2.27, 2.4, 2.59, 2.65, 2.69], "Ti": [2.52, 2.62, 2.8, 2.91]}, "next_atom_beyond_those_A": 2.96, "Voronoi_volume_A3": 13.6}, "nearest_atom_to_that_site_now_A": 1.32, "Al_to_that_A": 5.32, "host_atoms_well_off_their_sites": 1, "over_the_lowest_form_eV": {"r²SCAN": 0.75}}, {"form": "F", "Al": {"height_A": 0.78, "neighbours_A": {"Si": [2.5, 2.51, 2.56, 2.75, 2.82], "Ti": [2.55, 2.59, 2.68, 2.69, 2.74]}, "next_atom_beyond_those_A": 3.76, "Voronoi_volume_A3": 14.2, "from_the_nearest_Si_site_A": 0.19, "Bader_charge_e": 0.72}, "emptiest_Si_site_before_it_was_emptied": {"height_A": 0.62, "neighbours_A": {"Si": [2.27, 2.4, 2.59, 2.65, 2.69], "Ti": [2.52, 2.62, 2.8, 2.91]}, "next_atom_beyond_those_A": 2.96, "Voronoi_volume_A3": 13.6}, "nearest_atom_to_that_site_now_A": 1.75, "Al_to_that_A": 3.89, "host_atoms_well_off_their_sites": 1, "over_the_lowest_form_eV": {"r²SCAN": 0.78}}, {"form": "G", "Al": {"height_A": 2.0, "neighbours_A": {"Si": [2.5, 2.56, 2.8, 2.82, 2.98, 3.15], "Ti": [2.59, 2.63, 2.64, 2.79, 3.01]}, "next_atom_beyond_those_A": 3.35, "Voronoi_volume_A3": 15.7, "from_the_nearest_Si_site_A": 0.44, "Bader_charge_e": 0.71}, "emptiest_Si_site_before_it_was_emptied": {"height_A": 0.8, "neighbours_A": {"Si": [2.44, 2.5, 2.53, 2.89, 2.97], "Ti": [2.51, 2.56, 2.57, 2.59, 2.62]}, "next_atom_beyond_those_A": 3.36, "Voronoi_volume_A3": 13.5}, "nearest_atom_to_that_site_now_A": 2.17, "Al_to_that_A": 2.17, "host_atoms_well_off_their_sites": 3, "over_the_lowest_form_eV": {"r²SCAN": 1.83}}], "main_hops": [{"hop": 1, "between_forms": ["one that isn't listed", "one that isn't listed"], "atoms_that_move_A": [["Si", 2.65], ["Si", 2.36]], "Si_at_the_top": {"height_A": 1.52, "neighbours_A": {"Si": [2.28, 2.5, 2.67], "Ti": [2.42, 2.5, 2.66]}, "next_atom_beyond_those_A": 3.07, "Voronoi_volume_A3": 14.9, "Bader_charge_e": -0.64}, "top_over_the_lowest_form_eV": {"r²SCAN": 1.13}}, {"hop": 2, "between_forms": ["D", "E"], "atoms_that_move_A": [["Al", 2.86], ["Si", 1.52], ["Si", 1.43], ["Si", 1.34]], "Al_at_the_top": {"height_A": 0.25, "neighbours_A": {"Si": [2.42, 2.44, 2.51], "Ti": [2.54, 2.62]}, "next_atom_beyond_those_A": 2.91, "Voronoi_volume_A3": 17.2, "Bader_charge_e": 1.06}, "top_over_its_two_ends_eV": {"r²SCAN": [0.53, 0.39]}, "top_over_the_lowest_form_eV": {"r²SCAN": 1.13}}, {"hop": 3, "between_forms": ["G", "F"], "atoms_that_move_A": [["Al", 2.19], ["Si", 2.07], ["Si", 1.37], ["Si", 1.12]], "Al_at_the_top": {"height_A": 1.07, "neighbours_A": {"Si": [2.45, 2.67, 2.74, 2.99, 3.05], "Ti": [2.58, 2.59, 2.63, 2.71, 2.83]}, "next_atom_beyond_those_A": 3.61, "Voronoi_volume_A3": 15.6, "Bader_charge_e": 0.45}, "top_over_its_two_ends_eV": {"r²SCAN": [0.33, 1.38]}, "top_over_the_lowest_form_eV": {"r²SCAN": 2.16}}], "lowest_route_along_[1-10]": {"hops_in_a_repeat": 11, "repeat_A": {"[1-10]": 4.76, "normal to [1-10]": 0.0}, "highest_hop": 2, "migration_barrier_eV": {"r²SCAN": 1.13, "PBEsol": 1.46, "RPBE": 1.21}}, "lowest_route_along_the_normal_to_[1-10]": {"hops_in_a_repeat": 28, "repeat_A": {"[1-10]": 1.16, "normal to [1-10]": 7.52}, "highest_hop": 3, "migration_barrier_eV": {"r²SCAN": 2.16, "PBEsol": 2.46, "RPBE": 2.16}}}], "result": {"in the perfect crystal": {"migration_barrier_eV": {"r²SCAN": 0.77, "PBEsol": 0.8, "RPBE": 0.71}}, "along [1-10]": {"migration_barrier_eV": {"r²SCAN": 1.13, "PBEsol": 1.46, "RPBE": 1.21}}, "along the normal to [1-10]": {"migration_barrier_eV": {"r²SCAN": 2.16, "PBEsol": 2.46, "RPBE": 2.16}}, "segregation_energy_eV_negative_if_bound": {"r²SCAN": -2.38, "PBEsol": -2.61, "RPBE": -2.29}, "easiest_top_over_the_lowest_state_in_the_perfect_crystal_eV": {"r²SCAN": -1.25, "PBEsol": -1.15, "RPBE": -1.08}, "easiest_direction_less_the_perfect_crystal_eV": {"r²SCAN": 0.37, "PBEsol": 0.66, "RPBE": 0.5}, "agreement": "The methods agree on the sign. In r²SCAN, PBEsol and RPBE the migration barrier is higher along the boundary. They span 0.29 eV, or 44% of the largest.", "with_the_segregation_energy_counted": {"about": "That difference plus the segregation energy is the change in the activation energy of the flux that this defect carries, while it's dilute and in equilibrium with the perfect crystal. A strongly bound one soon fills its sites, and then gains less. Another defect may carry more.", "easiest_direction_less_the_perfect_crystal_eV": {"r²SCAN": -2.01, "PBEsol": -1.95, "RPBE": -1.79}, "agreement": "The methods agree on the sign. In r²SCAN, PBEsol and RPBE that flux has a lower activation energy along the boundary. They span 0.22 eV, or 11% of the largest."}, "log10_rates": {"about": "The common logarithm of (kT/h) exp(−E/kT), per second, with that migration barrier as E. The prefactor is assumed, and entropies and correlation are left out, so it may be off by a few powers of ten. It's for a defect that is already there.", "at_100_C": {"easiest direction": {"r²SCAN": -2.4, "PBEsol": -6.8, "RPBE": -3.5, "spread": 4.4}, "perfect crystal": {"r²SCAN": 2.5, "PBEsol": 2.1, "RPBE": 3.3, "spread": 1.2}}, "at_400_C": {"easiest direction": {"r²SCAN": 4.7, "PBEsol": 2.2, "RPBE": 4.1, "spread": 2.5}, "perfect crystal": {"r²SCAN": 7.4, "PBEsol": 7.2, "RPBE": 7.8, "spread": 0.6}}}}, "structures": {"of": "Al in place of Si, with one Si vacancy, at the boundary, relaxed in r²SCAN", "cell_A": [[9.5151, 0.0, 0.0], [3.6002, 7.5218, 0.0], [0.0, 0.0, 28.5201]], "boundary_at_z_A": 14.26, "symbols": "Ti Ti Ti Ti Ti Ti Ti Ti Si Si Si Si Si Si Si Si Si Si Si Si Ti Ti Ti Ti Ti Ti Ti Ti Ti Ti Ti Ti Ti Ti Ti Ti Ti Ti Ti Ti Ti Ti Ti Ti Ti Ti Ti Ti Ti Ti Ti Ti Ti Ti Ti Ti Ti Ti Ti Ti Si Si Si Si Si Si Si Si Si Si Si Si Si Si Si Si Si Si Si Si Si Si Si Si Si Si Si Si Si Si Si Si Si Si Si Si Si Si Si Si Si Si Si Si Si Si Si Si Si Si Si Si Si Si Si Si Si Si Si Si Si Si Si Si Si Si Si Si Si Si Si Si Si Si Si Si Si Si Si Si Si Si Al", "lowest_form_A": [[-0.02, 3.61, 1.32], [1.09, 0.76, 1.96], [3.6, 1.86, 27.32], [2.4, 4.92, 28.02], [4.74, 3.61, 1.32], [5.85, 0.76, 1.96], [8.36, 1.86, 27.32], [7.16, 4.92, 28.02], [0.09, 6.03, 0.62], [2.33, 2.71, 0.8], [2.41, 7.12, 0.99], [1.09, 3.11, 26.73], [-0.12, 5.99, 26.88], [1.19, 0.91, 28.02], [4.85, 6.03, 0.62], [7.09, 2.71, 0.8], [7.17, 7.12, 0.99], [5.85, 3.11, 26.73], [4.64, 5.99, 26.88], [5.94, 0.91, 28.02], [2.36, 7.07, 3.68], [3.51, 4.18, 4.32], [1.14, 2.99, 6.07], [2.3, 0.09, 6.66], [3.52, 6.42, 8.42], [-0.06, 3.52, 9.03], [2.27, 2.33, 10.74], [2.32, 6.96, 11.39], [-0.12, 5.74, 13.15], [1.3, 2.78, 13.7], [3.7, 3.88, 15.67], [2.5, 6.66, 16.29], [1.25, 0.45, 17.94], [0.12, 3.32, 18.56], [2.46, 4.54, 20.31], [1.28, 7.44, 20.89], [0.05, 1.13, 22.65], [3.63, 4.05, 23.24], [1.25, 5.24, 24.97], [1.22, 0.69, 25.58], [7.12, 7.06, 3.68], [8.26, 4.18, 4.33], [5.9, 2.98, 6.08], [7.06, 0.1, 6.67], [8.28, 6.41, 8.43], [4.69, 3.51, 9.02], [7.09, 2.31, 10.82], [7.1, 6.89, 11.33], [4.6, 5.69, 13.11], [5.79, 2.72, 13.74], [8.44, 3.71, 15.44], [7.38, 6.73, 16.18], [6.04, 0.4, 17.87], [4.89, 3.32, 18.51], [7.22, 4.53, 20.28], [6.05, 7.44, 20.87], [4.81, 1.13, 22.63], [8.38, 4.05, 23.25], [6.01, 5.24, 24.97], [5.97, 0.69, 25.58], [2.34, 4.87, 2.14], [3.52, 1.91, 2.78], [0.02, 5.93, 3.02], [1.15, 3.09, 3.52], [1.1, 0.74, 4.51], [1.14, 5.35, 5.14], [3.54, 1.84, 5.29], [3.56, 6.47, 5.87], [3.49, 4.15, 6.87], [-0.1, 1.25, 7.47], [1.16, 5.26, 7.64], [2.35, 2.37, 8.21], [2.26, 0.07, 9.22], [2.29, 4.68, 9.8], [-0.04, 1.16, 10.01], [-0.02, 5.76, 10.59], [-0.1, 3.46, 11.61], [1.07, 0.57, 12.25], [2.31, 4.62, 12.33], [3.64, 1.59, 12.62], [2.22, 7.05, 13.86], [3.52, 1.51, 14.9], [1.4, 4.84, 15.01], [1.3, 2.62, 16.34], [0.11, 5.54, 16.96], [3.61, 1.54, 17.28], [2.46, 4.42, 17.78], [2.51, 6.78, 18.78], [2.48, 2.17, 19.38], [0.07, 5.67, 19.5], [0.04, 1.07, 20.1], [0.1, 3.39, 21.1], [3.7, 6.3, 21.67], [2.41, 2.28, 21.87], [1.23, 5.19, 22.44], [1.29, 7.5, 23.44], [1.27, 2.89, 24.06], [3.59, 6.42, 24.19], [3.57, 1.79, 24.77], [3.63, 4.05, 25.82], [2.41, 7.05, 26.36], [7.1, 4.87, 2.14], [8.27, 1.91, 2.78], [4.78, 5.93, 3.02], [5.91, 3.09, 3.53], [5.86, 0.74, 4.51], [5.9, 5.35, 5.15], [8.3, 1.83, 5.29], [8.32, 6.46, 5.87], [8.24, 4.14, 6.88], [4.65, 1.25, 7.46], [5.93, 5.26, 7.65], [7.1, 2.36, 8.24], [7.03, 0.04, 9.23], [7.03, 4.66, 9.85], [4.73, 1.15, 9.98], [4.73, 5.8, 10.57], [4.66, 3.53, 11.58], [5.9, 0.54, 12.2], [7.18, 4.49, 12.48], [8.29, 1.96, 13.21], [6.93, 6.77, 13.75], [6.1, 4.83, 15.05], [5.98, 0.39, 15.11], [6.14, 2.59, 16.32], [4.89, 5.68, 16.97], [8.4, 1.58, 17.1], [7.28, 4.4, 17.7], [7.27, 6.75, 18.72], [7.29, 2.15, 19.29], [4.83, 5.68, 19.5], [4.82, 1.06, 20.06], [4.86, 3.38, 21.07], [8.45, 6.29, 21.66], [7.16, 2.29, 21.85], [5.99, 5.18, 22.42], [6.05, 7.5, 23.43], [6.03, 2.88, 24.04], [8.35, 6.42, 24.19], [8.32, 1.79, 24.78], [8.38, 4.05, 25.82], [7.16, 7.05, 26.36], [0.95, 0.41, 15.06]], "top_of_the_easiest_route_A": [[-0.02, 3.61, 1.32], [1.09, 0.76, 1.96], [3.6, 1.86, 27.32], [2.4, 4.92, 28.02], [4.74, 3.61, 1.32], [5.85, 0.76, 1.96], [8.36, 1.86, 27.32], [7.16, 4.92, 28.02], [0.09, 6.03, 0.62], [2.33, 2.71, 0.8], [2.41, 7.12, 0.99], [1.09, 3.11, 26.73], [-0.12, 5.99, 26.88], [1.19, 0.91, 28.02], [4.85, 6.03, 0.62], [7.09, 2.71, 0.8], [7.17, 7.12, 0.99], [5.85, 3.11, 26.73], [4.64, 5.99, 26.88], [5.94, 0.91, 28.02], [2.38, 7.06, 3.66], [3.53, 4.16, 4.3], [1.18, 2.96, 6.06], [2.35, 0.07, 6.63], [3.58, 6.38, 8.37], [-0.0, 3.47, 8.99], [2.4, 2.28, 10.8], [2.42, 6.89, 11.34], [-0.17, 5.88, 13.13], [1.06, 2.76, 13.77], [3.59, 3.75, 15.56], [2.41, 6.79, 16.32], [1.23, 0.46, 17.92], [0.06, 3.37, 18.62], [2.42, 4.54, 20.32], [1.25, 7.47, 20.93], [0.03, 1.14, 22.66], [3.6, 4.06, 23.26], [1.25, 5.24, 24.98], [1.2, 0.7, 25.59], [7.14, 7.06, 3.66], [8.29, 4.16, 4.3], [5.93, 2.96, 6.04], [7.11, 0.05, 6.63], [8.34, 6.37, 8.39], [4.76, 3.45, 8.92], [7.16, 2.28, 10.66], [7.18, 6.81, 11.3], [4.75, 5.38, 12.9], [6.04, 2.68, 13.76], [8.36, 3.95, 15.6], [7.32, 6.7, 16.25], [5.98, 0.44, 17.96], [4.82, 3.35, 18.56], [7.18, 4.56, 20.33], [6.0, 7.46, 20.9], [4.78, 1.15, 22.66], [8.36, 4.06, 23.27], [6.0, 5.25, 24.98], [5.96, 0.7, 25.59], [2.35, 4.87, 2.13], [3.52, 1.9, 2.76], [0.04, 5.92, 3.01], [1.17, 3.08, 3.51], [1.13, 0.72, 4.49], [1.17, 5.32, 5.12], [3.57, 1.81, 5.26], [3.6, 6.44, 5.83], [3.52, 4.12, 6.83], [-0.05, 1.21, 7.44], [1.23, 5.22, 7.63], [2.4, 2.32, 8.21], [2.34, 0.0, 9.17], [2.36, 4.62, 9.82], [0.04, 1.12, 9.97], [0.06, 5.75, 10.54], [-0.04, 3.47, 11.56], [1.33, 0.4, 12.12], [2.24, 4.66, 12.44], [3.54, 2.69, 13.19], [2.28, 1.08, 15.29], [1.29, 4.98, 15.01], [1.11, 2.81, 16.42], [0.09, 5.6, 17.07], [3.64, 1.57, 17.21], [2.43, 4.46, 17.76], [2.46, 6.79, 18.82], [2.45, 2.18, 19.34], [0.02, 5.71, 19.56], [0.02, 1.09, 20.11], [0.07, 3.4, 21.14], [3.66, 6.31, 21.69], [2.38, 2.3, 21.88], [1.2, 5.21, 22.45], [1.27, 7.51, 23.46], [1.25, 2.9, 24.06], [3.57, 6.43, 24.21], [3.55, 1.8, 24.78], [3.62, 4.06, 25.83], [2.4, 7.06, 26.38], [7.11, 4.87, 2.13], [8.28, 1.9, 2.76], [4.79, 5.93, 3.01], [5.93, 3.07, 3.5], [5.88, 0.72, 4.49], [5.93, 5.32, 5.12], [8.33, 1.82, 5.27], [8.35, 6.43, 5.84], [8.3, 4.12, 6.84], [4.71, 1.2, 7.41], [5.98, 5.23, 7.6], [7.17, 2.31, 8.15], [7.1, 0.0, 9.19], [7.13, 4.62, 9.77], [4.75, 1.1, 9.94], [4.8, 5.71, 10.46], [4.9, 3.35, 11.39], [5.92, 0.56, 12.04], [7.25, 4.46, 12.39], [8.38, 1.63, 12.68], [6.84, 6.72, 13.78], [8.1, 1.54, 14.99], [5.99, 4.86, 15.04], [5.98, 0.28, 15.29], [5.94, 2.61, 16.35], [4.78, 5.64, 16.96], [8.37, 1.59, 17.35], [7.16, 4.43, 17.79], [7.22, 6.78, 18.76], [7.17, 2.19, 19.41], [4.79, 5.7, 19.51], [4.75, 1.08, 20.11], [4.82, 3.4, 21.11], [8.41, 6.32, 21.7], [7.14, 2.3, 21.9], [5.95, 5.2, 22.45], [6.03, 7.51, 23.44], [6.0, 2.9, 24.07], [8.33, 6.43, 24.21], [8.31, 1.8, 24.78], [8.37, 4.06, 25.83], [7.15, 7.06, 26.37], [-0.08, -0.22, 14.01]]}, "notes_on_the_results": {"doubts": ["For Al in place of Si, with one Si vacancy, at the boundary: its highest hop along [1-10] moves 4 atoms at once, by 7.2 Å in all, in a cell only 8.3 Å wide, so its barrier may depend on that width.", "For Al in place of Si, with one Si vacancy, at the boundary: its highest hop along the normal to [1-10] moves 4 atoms at once, by 6.8 Å in all, in a cell only 8.3 Å wide, so its barrier may depend on that width."]}, "run_times": ["search for forms and paths on the learned potential PET-MAD (143 atoms): 5,182 s on 16 vCPUs (AMD EPYC).", "r²SCAN relaxations of forms, paths and saddles in the DFT code, 23 runs (143 atoms): 11 to 267 s each on one H100.", "force constants on the learned potential PET-MAD, from which DFT's optimiser starts, 18 runs (143 atoms): 44 to 383 s each on 8 vCPUs (AMD EPYC, Intel Xeon).", "search for forms and paths on the learned potential PET-MAD, 21 runs (95 to 143 atoms): 2 to 1,305 s each on 8 vCPUs (AMD EPYC, Intel Xeon).", "r²SCAN single point, with a search for lower electronic states, in the DFT code, 9 runs (143 atoms): 31 to 49 s each on one H100.", "r²SCAN single point, with a search for lower electronic states, in the DFT code (143 atoms): 475 s on 16 vCPUs (Intel Xeon 6975P-C).", "PBEsol stresses of the perfect crystal, for its lattice, in the DFT code (6 atoms): 76 s on 16 vCPUs (AMD EPYC).", "PBEsol single point, with a search for lower electronic states, in the DFT code, 6 runs (143 to 144 atoms): 19 to 23 s each on one H100.", "RPBE stresses of the perfect crystal, for its lattice, in the DFT code (6 atoms): 59 s on 16 vCPUs (AMD EPYC).", "RPBE single point, with a search for lower electronic states, in the DFT code, 6 runs (143 to 144 atoms): 17 to 22 s each on one H100.", "r²SCAN single point, with a search for lower electronic states, in the DFT code (144 atoms): 26 s on one H200.", "r²SCAN relaxations of forms, paths and saddles in the DFT code, 15 runs (95 atoms): 121 to 702 s each on 8 vCPUs (AMD EPYC, AMD EPYC 9755).", "r²SCAN single point, with a search for lower electronic states, in the DFT code, 9 runs (95 to 96 atoms): 278 to 486 s each on 8 vCPUs (AMD EPYC, AMD EPYC 9755).", "PBEsol single point, with a search for lower electronic states, in the DFT code, 5 runs (95 to 96 atoms): 115 to 202 s each on 8 vCPUs (AMD EPYC, AMD EPYC 9755, Intel Xeon).", "RPBE single point, with a search for lower electronic states, in the DFT code, 5 runs (95 to 96 atoms): 99 to 184 s each on 8 vCPUs (AMD EPYC, AMD EPYC 9755)."]}